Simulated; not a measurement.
{"formula": "AgSO4", "space_group": "Pnma", "property": "Bader charges", "method": {"name": "r²SCAN, with Bader's analysis of the density", "program": "our DFT code", "known_error": "In our tests on over 100 crystals, our DFT code's and VASP's mean charges of an element differed by 0.01 e in the median, and by about 0.3 e at most, in perchlorates, where our DFT code's match a calculation with all the electrons."}, "notes": ["Sites are numbered by element in the order of the structure's list, and are given only where an element's atoms differ by 0.05 e or more.", "A Bader charge is not an oxidation state: in a salt it's usually smaller, and in an alloy it also counts how the atoms share the space.", "Our own script averages the atoms' charges, and gives any maximum of the density on a bond between two like atoms of a non-metal or metalloid to those atoms.", "The remaining notes are on the crystal's structure and ground state.", "r²SCAN can choose the wrong magnetic order, or give one to a crystal that really has none."], "caution": "The crystal's structure or ground state is in some doubt; see the notes after the results.", "values": {"mean_charges_e": {"Ag": 1.18, "S": 4.05, "O": -1.31}, "charges_of_unlike_sites_e": {"O1": -1.37, "O2": -1.22, "O3": -1.32}, "mean_basin_volumes_Å3": {"Ag": 15.7, "S": 3.6, "O": 15.0}}, "structure": {"cell": {"a": 8.721, "b": 7.282, "c": 5.097}, "sites": [["Ag", "4a", 0, 0, 0], ["S", "4c", 0.189, 0.25, 0.461], ["O", "4c", 0.142, 0.25, 0.7343], ["O", "4c", 0.3654, 0.25, 0.4435], ["O", "8d", 0.1411, 0.0796, 0.3286]], "relaxed_in": "r²SCAN", "starting_structure": "a guess, made by putting other elements into another crystal's structure, and relaxing or resizing it with learned potentials"}, "ground_state": {"method": "r²SCAN", "program": "our DFT code", "energy_above_hull_meV_per_atom": 0, "magnetic_order": "antiferromagnetic"}, "notes_on_the_results": {"notes": ["The basins leave out 2% of the cell, where the density is under 0.001 electrons per bohr³.", "The remaining notes are on the crystal's structure and ground state.", "Without a U, the gap in r²SCAN of a compound with moments on an open d shell can be several times too narrow."]}, "run_times": {"this_property": ["Our DFT code, r²SCAN single point with Bader charges (24 atoms, 120 k-points, spin-polarised): 49 s on 16 vCPUs (AMD EPYC)."]}}